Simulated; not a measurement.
{"material": "F-43m GaP(110) on Fm-3m GeTe(100)", "family": "junctions of semiconductors and insulators", "design": {"substrate": "GeTe Fm-3m", "film": "GaP", "fit": 1}, "method": "One abrupt interface between two stoichiometric slabs in vacuum, at 0 K, with the film strained to the substrate. Each crystal was relaxed beforehand in r²SCAN+rVV10 in VASP. The learned potential PET-MAD ranked its faces and endings, and with D3 chose the arrangement, and but for a ferromagnet set the film's thinning and inner displacements and each slab's far face, which DFT holds as they are. r²SCAN+rVV10 in our DFT code (PAW, 480 eV, dipole correction) relaxed up to 6 Å on each side of the interface, and the same atoms of each slab alone, for up to three pairs of endings. The values are those of the pair with the highest work of separation less what its two cuts cost in the potential. Band edges are those of the unstrained bulk crystals in HSE06, plus any spin–orbit shift from r²SCAN in VASP, lined up by the atoms' potentials in each slab's middle, and followed to the interface along any field there.", "check_against_measurements": {"summary": "The valence offsets were compared with published measurements on 103 pairs, whatever face was measured, and the conduction offsets on 40, many of them derived from measured gaps. They were 0.91 and 0.93 eV off (root mean square). Half of the valence offsets were within 0.38 eV, but 19 missed by over 1 eV, and the worst by 3.9 eV. Sorted afterwards, those with a face that is said to be made neutral by a partly filled plane, or with a warning of a field, did no better than predicting no change, and those with a gap of over 6 eV were about 1.2 eV off. The work and the dipole are unchecked. About a fifth of the library was added after this comparison: most of its magnets, ordered alloys and semimetals, every crystal of over 24 atoms, and those with Pr, Nd or a noble gas.", "properties": {"valence offset": {"bar": "missed, with a mean error in a change of 0.92 eV, against a bar of 0.35 and 1.76 for predicting no change", "least_change_taken_as_resolved": "0.95 eV"}, "conduction offset": {"bar": "missed, with a mean error in a change of 0.70 eV, against a bar of 0.35 and 1.42 for predicting no change", "least_change_taken_as_resolved": "0.95 eV"}}}, "known_limit": "Our DFT code often warns that a k-mesh, which is shifted off Γ, lacks the crystal's symmetry. For 107 bulk crystals with that warning, the HSE06 gaps were within 0.1 eV of VASP's. Its effect on the slabs is untested.", "warnings": ["Spin–orbit coupling may close or invert GeTe's gap, which these edges don't allow for, so they may be out by a few tenths of an eV.", "Nothing tests whether the two crystals would react, or whether this interface could be grown. Other faces, endings or oxygen contents can give very different values."], "caution": "Some of these results are doubtful; see the notes after them.", "substrate": {"formula": "GeTe", "space_group": "Fm-3m", "lattice_lengths_A": [5.945, 5.945, 5.945], "face": "(100)", "cells_in_the_ending": 1, "outer_planes_before_relaxing": "GeTe, GeTe at 3.0 Å", "hse06_gap_eV": 0.28, "spin_orbit_coupling_included": true, "bare_ionisation_energy_eV": 4.32, "bare_electron_affinity_eV": 4.04}, "film": {"formula": "GaP", "space_group": "F-43m", "lattice_lengths_A": [5.434, 5.434, 5.434], "face": "(110)", "cells_in_the_ending": 1, "outer_planes_before_relaxing": "GaP, GaP at 1.9 Å", "hse06_gap_eV": 2.21, "spin_orbit_coupling_included": true, "bare_ionisation_energy_eV": 5.77, "bare_electron_affinity_eV": 3.56}, "fit": "5 cells of GaP(110) on 6 of GeTe(100), with [1-11] along [01-3], in 106.0 Å² and 196 atoms; the film is strained by +3.8% and −2.2% in the plane and −0.9% along its normal", "values": {"valence_offset_eV": -1.16, "conduction_offset_eV": 0.77, "work_of_separation_J_per_m2": 0.57, "shortest_distance_across_A": 2.43, "interface_dipole_eV": 0.29, "alignment": "straddling (type I), with the lower conduction edge in GeTe and the higher valence edge in GeTe"}, "standard_errors": {}, "definitions": {"valence_offset_eV": "The film's valence edge less the substrate's.", "conduction_offset_eV": "The film's conduction edge less the substrate's.", "work_of_separation_J_per_m2": "The energy to part the interface into two relaxed slabs, with the film still strained.", "shortest_distance_across_A": "The shortest distance between an atom of the substrate and one of the film.", "interface_dipole_eV": "How far joining raises the film's levels against the substrate's, from where a common vacuum level puts them."}, "search": ["the learned potential PET-MAD, with D3's dispersion, relaxed 32 placings, and has a work of separation of 0.58 J/m² for this one", "GeTe ends, before relaxing and in one cell of its face, in GeTe, GeTe at 3.0 Å", "GaP ends, before relaxing and in one cell of its face, in GaP, GaP at 1.9 Å"], "other_endings": [], "bonding": "shortest distance across 2.43 Å (P–Ge, the film's atom first); contacts within 1.17 times their covalent radii and 0.7 Å of both atoms' shortest: P–Ge 3.8 per nm² at 2.43–2.50 Å, Ga–Ge 1.9 per nm² at 2.49–2.55 Å, P–Te 0.9 per nm² at 2.52 Å, Ga–Te 1.9 per nm² at 2.71–2.80 Å", "structure": {"cell_A": [[4.204, 8.407, 0.0], [-8.407, 8.407, 0.0], [0.0, 0.0, 56.0]], "symbols": "Ge Te Ge Te Ge Te Ge Te Ge Te Ge Te Ge Te Ge Te Ge Te Ge Te Ge Te Ge Te Ge Te Ge Te Ge Te Ge Te Ge Te Ge Te Ge Te Ge Te Ge Te Ge Te Ge Te Ge Te Ge Te Ge Te Ge Te Ge Te Ge Te Ge Te Ge Te Ge Te Ge Te Ge Te Ge Te Ge Te Ge Te Ge Te Ge Te Ge Te Ge Te Ge Te Ge Te Ge Te Ge Te Ge Te Ge Te Ge Te Ga P Ga P Ga P Ga P Ga P Ga P Ga P Ga P Ga P Ga P Ga P Ga P Ga P Ga P Ga P Ga P Ga P Ga P Ga P Ga P Ga P Ga P Ga P Ga P Ga P Ga P Ga P Ga P Ga P Ga P Ga P Ga P Ga P Ga P Ga P Ga P Ga P Ga P Ga P Ga P Ga P Ga P Ga P Ga P Ga P Ga P Ga P Ga P Ga P Ga P", "substrate_atoms": 96, "positions_from_the_learned_potential_A": [[-2.1, 6.47, 7.65], [0.0, 12.49, 7.48], [-4.21, 4.3, 10.31], [-2.1, 6.2, 10.43], [-2.1, 6.31, 13.46], [-4.2, 4.2, 13.46], [-4.2, 4.2, 16.43], [-2.1, 6.31, 16.43], [-2.1, 6.31, 19.4], [-4.2, 4.2, 19.4], [-4.2, 4.2, 22.37], [-2.1, 6.31, 22.37], [-2.05, 6.56, 25.23], [-0.02, 12.58, 25.32], [-0.71, 12.97, 29.29], [-1.9, 6.52, 29.03], [-2.1, 10.68, 7.65], [-4.2, 8.29, 7.48], [-4.21, 8.5, 10.31], [-2.1, 10.41, 10.43], [-2.1, 10.51, 13.46], [-4.2, 8.41, 13.46], [-4.2, 8.41, 16.43], [-2.1, 10.51, 16.43], [-2.1, 10.51, 19.4], [-4.2, 8.41, 19.4], [-4.2, 8.41, 22.37], [-2.1, 10.51, 22.37], [-1.9, 10.59, 25.25], [-4.22, 8.35, 25.23], [-4.73, 8.33, 28.64], [-2.19, 10.6, 29.02], [-6.3, 6.47, 7.65], [-4.2, 12.49, 7.48], [-4.21, 12.7, 10.31], [-2.1, 14.61, 10.43], [-6.31, 6.31, 13.46], [-4.2, 12.61, 13.46], [-4.2, 12.61, 16.43], [-6.31, 6.31, 16.43], [-6.31, 6.31, 19.4], [-4.2, 12.61, 19.4], [-4.2, 12.61, 22.37], [-6.31, 6.31, 22.37], [-6.05, 6.27, 25.32], [-4.28, 12.67, 25.31], [-4.45, 12.21, 28.9], [-2.31, 14.78, 28.05], [-6.3, 10.68, 7.65], [-4.2, 16.69, 7.48], [-0.0, 0.09, 10.31], [-6.3, 10.41, 10.43], [-6.31, 10.51, 13.46], [0.0, 0.0, 13.46], [0.0, 0.0, 16.43], [-6.31, 10.51, 16.43], [-6.31, 10.51, 19.4], [0.0, 0.0, 19.4], [0.0, 0.0, 22.37], [-6.31, 10.51, 22.37], [-6.25, 10.71, 25.28], [-4.2, 16.81, 25.29], [-0.12, 0.8, 29.32], [-6.38, 10.43, 28.15], [2.1, 6.47, 7.65], [0.0, 4.08, 7.48], [-0.0, 4.3, 10.31], [2.1, 6.2, 10.43], [2.1, 6.31, 13.46], [0.0, 4.2, 13.46], [0.0, 4.2, 16.43], [2.1, 6.31, 16.43], [2.1, 6.31, 19.4], [0.0, 4.2, 19.4], [0.0, 4.2, 22.37], [2.1, 6.31, 22.37], [2.29, 6.41, 25.46], [0.05, 4.15, 25.25], [0.16, 4.79, 28.83], [2.24, 6.5, 28.34], [-2.1, 2.27, 7.65], [0.0, 8.29, 7.48], [-0.0, 8.5, 10.31], [2.1, 10.41, 10.43], [-2.1, 2.1, 13.46], [0.0, 8.41, 13.46], [0.0, 8.41, 16.43], [-2.1, 2.1, 16.43], [-2.1, 2.1, 19.4], [0.0, 8.41, 19.4], [0.0, 8.41, 22.37], [-2.1, 2.1, 22.37], [-1.83, 2.14, 25.3], [-0.05, 8.45, 25.32], [0.41, 8.49, 28.67], [-2.09, 2.53, 28.5], [-1.79, 5.6, 47.91], [0.41, 5.39, 48.52], [0.98, 4.26, 46.51], [-2.59, 7.2, 46.43], [-1.96, 5.93, 44.52], [0.36, 5.49, 44.55], [0.98, 4.26, 42.64], [-2.59, 7.19, 42.64], [-1.97, 5.94, 40.73], [0.35, 5.51, 40.73], [0.98, 4.26, 38.83], [-2.59, 7.19, 38.83], [-1.97, 5.94, 36.92], [0.35, 5.51, 36.92], [0.97, 4.26, 35.04], [-2.58, 7.19, 35.01], [-1.92, 5.91, 33.13], [0.36, 5.48, 33.11], [0.89, 4.26, 31.16], [-2.59, 7.29, 31.33], [-4.32, 10.64, 47.91], [-2.11, 10.44, 48.52], [-1.54, 9.31, 46.51], [-5.12, 12.24, 46.43], [-4.48, 10.97, 44.52], [-2.16, 10.54, 44.55], [-1.55, 9.3, 42.64], [-5.11, 12.23, 42.64], [-4.49, 10.98, 40.73], [-2.17, 10.55, 40.73], [-1.55, 9.3, 38.83], [-5.11, 12.23, 38.83], [-4.49, 10.98, 36.92], [-2.17, 10.55, 36.92], [-1.54, 9.3, 35.04], [-5.12, 12.24, 35.02], [-4.5, 10.98, 33.12], [-2.19, 10.63, 33.2], [-1.55, 9.41, 31.35], [-5.17, 12.27, 31.23], [1.57, 7.28, 47.91], [-4.63, 15.48, 48.52], [-4.07, 14.35, 46.51], [0.77, 8.88, 46.43], [1.4, 7.61, 44.52], [-4.68, 15.58, 44.55], [-4.07, 14.34, 42.64], [0.77, 8.87, 42.64], [1.4, 7.62, 40.73], [-4.69, 15.6, 40.73], [-4.07, 14.34, 38.83], [0.77, 8.87, 38.83], [1.4, 7.62, 36.92], [-4.69, 15.6, 36.92], [-4.07, 14.33, 35.06], [0.77, 8.88, 35.0], [1.33, 7.6, 33.08], [-4.73, 15.66, 33.18], [-3.95, 14.16, 31.66], [0.69, 8.82, 31.16], [-0.95, 12.33, 47.91], [-2.95, 3.71, 48.52], [-2.38, 2.58, 46.51], [-1.75, 13.93, 46.43], [-1.12, 12.65, 44.52], [-3.0, 3.81, 44.55], [-2.39, 2.57, 42.64], [-1.75, 13.92, 42.64], [-1.13, 12.66, 40.73], [-3.01, 3.83, 40.73], [-2.39, 2.57, 38.83], [-1.75, 13.92, 38.83], [-1.13, 12.66, 36.92], [-3.01, 3.83, 36.92], [-2.39, 2.59, 34.99], [-1.75, 13.95, 35.06], [-1.1, 12.7, 33.18], [-3.01, 3.84, 33.04], [-2.33, 2.41, 31.27], [-1.69, 13.97, 31.3], [-7.68, 8.96, 47.91], [-5.47, 8.76, 48.52], [-4.91, 7.62, 46.51], [-0.07, 2.16, 46.43], [-7.84, 9.29, 44.52], [-5.52, 8.85, 44.55], [-4.91, 7.62, 42.64], [-0.07, 2.15, 42.64], [-7.85, 9.3, 40.73], [-5.53, 8.87, 40.73], [-4.91, 7.62, 38.83], [-0.07, 2.15, 38.83], [-7.85, 9.3, 36.92], [-5.53, 8.87, 36.92], [-4.88, 7.63, 35.03], [-0.08, 2.16, 35.05], [-7.79, 9.3, 33.21], [-5.5, 8.87, 33.12], [-4.94, 7.75, 31.1], [-0.03, 2.09, 31.36]], "relaxed_positions_A": [[-2.1, 6.47, 7.65], [0.0, 12.49, 7.48], [-4.21, 4.3, 10.31], [-2.1, 6.2, 10.43], [-2.1, 6.31, 13.46], [-4.2, 4.2, 13.46], [-4.2, 4.2, 16.43], [-2.1, 6.31, 16.43], [-2.1, 6.31, 19.4], [-4.2, 4.2, 19.4], [-4.2, 4.2, 22.37], [-2.1, 6.31, 22.37], [-2.27, 6.37, 25.2], [0.01, 12.65, 25.31], [-0.75, 12.94, 29.24], [-2.02, 6.5, 29.0], [-2.1, 10.68, 7.65], [-4.2, 8.29, 7.48], [-4.21, 8.5, 10.31], [-2.1, 10.41, 10.43], [-2.1, 10.51, 13.46], [-4.2, 8.41, 13.46], [-4.2, 8.41, 16.43], [-2.1, 10.51, 16.43], [-2.1, 10.51, 19.4], [-4.2, 8.41, 19.4], [-4.2, 8.41, 22.37], [-2.1, 10.51, 22.37], [-2.25, 10.55, 25.22], [-4.17, 8.4, 25.26], [-4.82, 8.35, 28.63], [-2.26, 10.54, 28.95], [-6.3, 6.47, 7.65], [-4.2, 12.49, 7.48], [-4.21, 12.7, 10.31], [-2.1, 14.61, 10.43], [-6.31, 6.31, 13.46], [-4.2, 12.61, 13.46], [-4.2, 12.61, 16.43], [-6.31, 6.31, 16.43], [-6.31, 6.31, 19.4], [-4.2, 12.61, 19.4], [-4.2, 12.61, 22.37], [-6.31, 6.31, 22.37], [-6.49, 6.32, 25.38], [-4.19, 12.59, 25.28], [-4.47, 12.25, 28.84], [-2.44, 14.76, 28.13], [-6.3, 10.68, 7.65], [-4.2, 16.69, 7.48], [-0.0, 0.09, 10.31], [-6.3, 10.41, 10.43], [-6.31, 10.51, 13.46], [0.0, 0.0, 13.46], [0.0, 0.0, 16.43], [-6.31, 10.51, 16.43], [-6.31, 10.51, 19.4], [0.0, 0.0, 19.4], [0.0, 0.0, 22.37], [-6.31, 10.51, 22.37], [-6.5, 10.54, 25.34], [-4.21, 16.82, 25.29], [-0.2, 0.76, 29.3], [-6.47, 10.47, 28.16], [2.1, 6.47, 7.65], [0.0, 4.08, 7.48], [-0.0, 4.3, 10.31], [2.1, 6.2, 10.43], [2.1, 6.31, 13.46], [0.0, 4.2, 13.46], [0.0, 4.2, 16.43], [2.1, 6.31, 16.43], [2.1, 6.31, 19.4], [0.0, 4.2, 19.4], [0.0, 4.2, 22.37], [2.1, 6.31, 22.37], [1.97, 6.4, 25.53], [0.02, 4.2, 25.26], [0.02, 4.73, 28.78], [2.14, 6.45, 28.37], [-2.1, 2.27, 7.65], [0.0, 8.29, 7.48], [-0.0, 8.5, 10.31], [2.1, 10.41, 10.43], [-2.1, 2.1, 13.46], [0.0, 8.41, 13.46], [0.0, 8.41, 16.43], [-2.1, 2.1, 16.43], [-2.1, 2.1, 19.4], [0.0, 8.41, 19.4], [0.0, 8.41, 22.37], [-2.1, 2.1, 22.37], [-2.27, 2.21, 25.31], [0.02, 8.42, 25.36], [0.35, 8.49, 28.7], [-2.14, 2.52, 28.49], [-1.83, 5.62, 47.91], [0.38, 5.41, 48.52], [0.94, 4.28, 46.51], [-2.63, 7.22, 46.43], [-1.99, 5.95, 44.51], [0.33, 5.51, 44.55], [0.94, 4.27, 42.63], [-2.63, 7.21, 42.63], [-2.0, 5.96, 40.73], [0.32, 5.53, 40.73], [0.94, 4.27, 38.82], [-2.63, 7.21, 38.82], [-2.0, 5.96, 36.92], [0.32, 5.53, 36.92], [0.93, 4.27, 35.02], [-2.62, 7.19, 35.0], [-1.98, 5.93, 33.1], [0.31, 5.47, 33.09], [0.81, 4.26, 31.1], [-2.68, 7.3, 31.3], [-4.35, 10.66, 47.91], [-2.15, 10.46, 48.52], [-1.58, 9.32, 46.51], [-5.15, 12.26, 46.43], [-4.51, 10.99, 44.51], [-2.19, 10.55, 44.55], [-1.58, 9.32, 42.63], [-5.15, 12.25, 42.63], [-4.52, 11.0, 40.73], [-2.21, 10.57, 40.73], [-1.58, 9.32, 38.82], [-5.15, 12.25, 38.82], [-4.52, 11.0, 36.92], [-2.21, 10.57, 36.92], [-1.59, 9.31, 35.02], [-5.16, 12.24, 35.01], [-4.56, 11.01, 33.08], [-2.25, 10.64, 33.18], [-1.63, 9.4, 31.32], [-5.23, 12.28, 31.17], [1.54, 7.3, 47.91], [-4.67, 15.5, 48.52], [-4.1, 14.37, 46.51], [0.73, 8.9, 46.43], [1.37, 7.63, 44.51], [-4.72, 15.6, 44.55], [-4.1, 14.36, 42.63], [0.74, 8.89, 42.63], [1.36, 7.64, 40.73], [-4.73, 15.62, 40.73], [-4.1, 14.36, 38.82], [0.74, 8.89, 38.82], [1.36, 7.64, 36.92], [-4.73, 15.62, 36.92], [-4.11, 14.34, 35.04], [0.73, 8.88, 34.99], [1.29, 7.59, 33.08], [-4.77, 15.65, 33.16], [-4.0, 14.17, 31.58], [0.62, 8.81, 31.17], [-0.99, 12.34, 47.91], [-2.99, 3.73, 48.52], [-2.42, 2.6, 46.51], [-1.79, 13.94, 46.43], [-1.15, 12.67, 44.51], [-3.04, 3.83, 44.55], [-2.42, 2.59, 42.63], [-1.79, 13.93, 42.63], [-1.16, 12.68, 40.73], [-3.05, 3.85, 40.73], [-2.42, 2.59, 38.82], [-1.79, 13.93, 38.82], [-1.16, 12.68, 36.92], [-3.05, 3.85, 36.92], [-2.43, 2.59, 34.98], [-1.79, 13.96, 35.04], [-1.14, 12.71, 33.17], [-3.06, 3.84, 33.04], [-2.39, 2.4, 31.27], [-1.72, 13.94, 31.27], [-7.71, 8.98, 47.91], [-5.51, 8.78, 48.52], [-4.94, 7.64, 46.51], [-0.11, 2.17, 46.43], [-7.88, 9.31, 44.51], [-5.56, 8.87, 44.55], [-4.94, 7.64, 42.63], [-0.1, 2.16, 42.63], [-7.88, 9.32, 40.73], [-5.57, 8.89, 40.73], [-4.94, 7.64, 38.82], [-0.1, 2.16, 38.82], [-7.88, 9.32, 36.92], [-5.57, 8.89, 36.92], [-4.92, 7.65, 35.01], [-0.11, 2.17, 35.04], [-7.84, 9.29, 33.2], [-5.55, 8.88, 33.1], [-5.02, 7.74, 31.09], [-0.1, 2.08, 31.34]], "largest_force_eV_per_A": 0.078}, "notes_on_the_results": {"warnings": ["The joined cell has next to no gap in r²SCAN, so the offsets depend on how the states there are filled.", "The interface has rearranged, moving an atom of Ge in GeTe by 1.3 Å. The work includes that, and another search could end elsewhere."]}, "run_times": ["structure search with the learned potential PET-MAD and D3 (196 atoms): 273 s on 16 vCPUs (AMD EPYC).", "r²SCAN+rVV10 potentials and edges of a bulk crystal in our DFT code, 2 runs (2 atoms): 3 s each on 16 vCPUs (AMD EPYC).", "HSE06 band edges of a bulk crystal in our DFT code, 2 runs (2 atoms): 5 to 8 s each on 16 vCPUs (AMD EPYC, Intel Xeon).", "r²SCAN+rVV10 relaxation of a slab in our DFT code, 3 runs (96 to 196 atoms): 38 to 1,208 s each on 16 vCPUs (AMD EPYC).", "r²SCAN+rVV10 single point of a slab in our DFT code (196 atoms): 324 s on 60 vCPUs (AMD EPYC).", "r²SCAN+rVV10 single point of a slab in our DFT code, 2 runs (96 to 100 atoms): 65 to 98 s each on 16 vCPUs (AMD EPYC, Intel Xeon)."]}